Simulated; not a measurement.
{"material": "P3₁21 GaPO₄(0001) on P6₃/mmc BaAgSb(0001)", "family": "junctions of semiconductors and insulators", "design": {"substrate": "BaAgSb", "film": "GaPO4", "fit": 1}, "method": "One abrupt interface between two stoichiometric slabs in vacuum, at 0 K, with the film strained to the substrate. Indices are on the axes of each space group's standard setting. Each crystal was relaxed beforehand in r²SCAN+rVV10 in VASP. The learned potential PET-MAD ranked its faces and endings, and with D3 chose the arrangement, and but for magnetic metals and some other magnets set the film's thinning and inner displacements and each slab's far face, which DFT holds as they are. r²SCAN+rVV10 in our DFT code (PAW, 480 eV, dipole correction) relaxed up to 6 Å on each side of the interface, and the same atoms of each slab alone, for up to three pairs of endings. The values are those of the pair with the highest work of separation less the cost of its two cuts, which is the potential's less what the bare slabs gain in DFT. Band edges are those of the unstrained bulk crystals in HSE06, plus any spin–orbit shift from r²SCAN in VASP, lined up by the atoms' potentials in each slab's middle, and followed to the interface along any field there.", "check_against_measurements": {"summary": "The valence offsets were compared with published measurements on 103 pairs, whatever face was measured, and the conduction offsets on 40, many of them derived from measured gaps. They were 0.91 and 0.93 eV off (root mean square). Half of the valence offsets were within 0.38 eV, but 19 missed by over 1 eV, and the worst by 3.9 eV. Sorted afterwards, those with a face that is said to be made neutral by a partly filled plane, or with a warning of a field, did no better than predicting no change, and those with a gap of over 6 eV were about 1.2 eV off. The work and the dipole are unchecked. About a fifth of the library was added after this comparison: most of its magnets, ordered alloys and semimetals, every crystal of over 24 atoms, and those with Pr, Nd or a noble gas.", "properties": {"valence offset": {"bar": "missed, with a mean error in a change of 0.92 eV, against a bar of 0.35 and 1.76 for predicting no change", "least_change_taken_as_resolved": "0.95 eV"}, "conduction offset": {"bar": "missed, with a mean error in a change of 0.70 eV, against a bar of 0.35 and 1.42 for predicting no change", "least_change_taken_as_resolved": "0.95 eV"}}}, "warnings": ["Nothing tests how far the two crystals would react in time, or whether this interface could be grown. Other faces, endings or oxygen contents can give very different values."], "caution": "Some of these results are doubtful; see the notes after them.", "substrate": {"formula": "BaAgSb", "space_group": "P6_3/mmc", "lattice_lengths_A": [4.844, 4.844, 9.208], "face": "(0001)", "cells_in_the_ending": 2, "outer_planes_before_relaxing": "Ba, Ag₂Sb₂ at 2.3 Å", "on_the_relaxed_bare_face": "each element's outermost atom lies at a depth of 0.0 Å for Ba, 1.7 Å for Sb and 1.8 Å for Ag", "hse06_gap_eV": 0.35, "r2scan_rvv10_gap_without_spin_orbit_coupling_eV": 0.26, "spin_orbit_coupling_included": true, "bare_ionisation_energy_eV": 1.09, "bare_electron_affinity_eV": 0.74}, "film": {"formula": "GaPO4", "space_group": "P3_121", "lattice_lengths_A": [4.842, 4.842, 11.032], "face": "(0001)", "cells_in_the_ending": 2, "outer_planes_before_relaxing": "Ga, O₂ at 0.6 Å, O₂ at 1.4 Å, P₂ at 1.8 Å", "on_the_relaxed_bare_face": "each element's outermost atom lies at a depth of 0.0 Å for O, 1.3 Å for Ga and 1.3 Å for P", "note": "The lattice lengths are the unstrained crystal's, and the bare levels the strained film's.", "hse06_gap_eV": 6.71, "r2scan_rvv10_gap_without_spin_orbit_coupling_eV": 5.38, "spin_orbit_coupling_included": true, "bare_ionisation_energy_eV": 10.71, "bare_electron_affinity_eV": 4.0}, "fit": "2 cells of GaPO₄(0001) on 2 of BaAgSb(0001), with [1-210] along [2-1-10], in 40.6 Å² and 102 atoms; the film is strained by +0.0% and +0.0% in the plane and +0.2% along its normal", "values": {"valence_offset_eV": -5.04, "conduction_offset_eV": 1.32, "work_of_separation_J_per_m2": 2.28, "shortest_distance_across_A": 2.56, "interface_dipole_eV": 4.58, "alignment": "straddling (type I), with the lower conduction edge in BaAgSb and the higher valence edge in BaAgSb"}, "standard_errors": {}, "definitions": {"valence_offset_eV": "The film's valence edge less the substrate's.", "conduction_offset_eV": "The film's conduction edge less the substrate's.", "work_of_separation_J_per_m2": "The energy to part the interface into two relaxed slabs, with the film still strained.", "shortest_distance_across_A": "The shortest distance between an atom of the substrate and one of the film.", "interface_dipole_eV": "How far joining raises the film's levels against the substrate's, from where a common vacuum level puts them."}, "search": ["the learned potential PET-MAD, with D3's dispersion, relaxed 32 placings, and has a work of separation of 2.35 J/m² for this one", "BaAgSb(0001) is made neutral by a partly filled outer plane, and ends, before relaxing and in 2 cells of its face, in Ba, Ag₂Sb₂ at 2.3 Å", "GaPO₄(0001) is made neutral by a partly filled outer plane, and ends, before relaxing and in 2 cells of its face, in Ga, O₂ at 0.6 Å, O₂ at 1.4 Å, P₂ at 1.8 Å", "GaPO₄ is chiral, and the search may have laid it in either hand"], "other_endings": [], "bonding": "shortest distance across 2.56 Å (Ga–Sb, the film's atom first); contacts within 1.17 times their covalent radii and 0.7 Å of both atoms' shortest: Ga–Sb 2.5 per nm² at 2.56 Å, O–Ba 9.8 per nm² at 2.61–2.88 Å", "structure": {"cell_A": [[-2.422, 4.195, 0.0], [-7.266, -4.195, 0.0], [0.0, 0.0, 57.6]], "symbols": "Ba Ag Sb Ag Sb Ba Ba Ag Sb Ag Sb Ba Ba Ag Sb Ag Sb Ba Ba Ag Sb Ag Sb Ba Ba Ag Sb Ag Sb Ba Ga O O O O P P O O O O Ga Ga O O O O P P O O O O Ga Ga O O O O P P O O O O Ga Ga O O O O P P O O O O Ga Ga O O O O P P O O O O Ga Ga O O O O P P O O O O Ga", "substrate_atoms": 30, "positions_from_the_learned_potential_A": [[-0.12, -0.07, 6.57], [-2.47, 1.37, 8.64], [-2.41, -1.39, 8.6], [-4.78, -2.76, 8.4], [-7.26, -1.4, 8.36], [-7.24, -4.18, 10.82], [-4.87, -0.01, 10.76], [-4.84, 2.8, 13.1], [-2.42, 1.4, 13.1], [-7.27, -1.4, 13.1], [-4.84, -2.8, 13.1], [0.0, 0.0, 15.41], [-4.84, 0.0, 15.41], [-2.42, 1.4, 17.71], [-4.84, 2.8, 17.71], [-4.84, -2.8, 17.71], [-7.27, -1.4, 17.71], [0.0, 0.0, 20.01], [-4.84, 0.0, 20.01], [-4.84, 2.8, 22.31], [-2.42, 1.4, 22.31], [-7.27, -1.4, 22.31], [-4.84, -2.8, 22.31], [-9.67, 0.0, 24.67], [-4.85, -0.0, 24.63], [-2.42, 1.4, 26.78], [-2.41, -1.39, 26.65], [-7.2, 1.41, 26.98], [-7.24, -1.41, 27.06], [-4.53, 0.19, 29.27], [-4.49, 0.1, 49.77], [-3.39, 3.3, 51.03], [-5.82, -0.66, 50.79], [-3.18, -1.16, 49.77], [-8.05, -1.47, 49.68], [-4.03, 3.15, 49.74], [-6.6, -1.31, 49.58], [-3.66, 1.63, 49.09], [-5.82, -2.55, 49.11], [-1.24, -0.12, 48.55], [-6.04, -0.16, 48.48], [-2.21, 1.25, 47.85], [-7.12, 1.18, 47.77], [-8.5, -1.63, 47.1], [-3.68, -1.66, 47.1], [-3.19, 0.64, 46.37], [-8.04, 0.66, 46.28], [-3.78, -0.7, 45.9], [-8.62, -0.7, 45.9], [-2.82, 3.7, 45.5], [-5.25, -0.49, 45.5], [-3.02, -1.31, 44.71], [-7.87, -1.31, 44.71], [-3.77, 3.1, 44.05], [-6.19, -1.09, 44.05], [-3.12, 1.53, 43.42], [-5.54, -2.67, 43.42], [-1.31, 0.03, 42.61], [-6.15, 0.03, 42.61], [-2.22, 1.2, 42.22], [-7.07, 1.2, 42.22], [-8.58, -1.83, 41.83], [-3.73, -1.83, 41.83], [-3.12, 0.87, 41.02], [-7.97, 0.87, 41.02], [-3.77, -0.71, 40.38], [-8.61, -0.71, 40.38], [-3.02, 3.71, 39.72], [-5.44, -0.49, 39.72], [-2.82, -1.32, 38.94], [-7.67, -1.32, 38.94], [-3.78, 3.09, 38.54], [-6.2, -1.11, 38.54], [-3.18, 1.73, 38.16], [-5.6, -2.47, 38.16], [-1.24, -0.19, 37.32], [-6.08, -0.19, 37.32], [-2.23, 1.2, 36.69], [-7.07, 1.2, 36.69], [-8.5, -1.61, 36.07], [-3.65, -1.61, 36.07], [-3.18, 0.67, 35.22], [-8.03, 0.67, 35.22], [-3.73, -0.72, 34.83], [-8.58, -0.7, 34.85], [-2.76, 3.71, 34.37], [-5.17, -0.51, 34.33], [-2.95, -1.37, 33.67], [-7.8, -1.34, 33.69], [-3.69, 2.94, 33.03], [-6.16, -1.21, 32.95], [-2.84, 1.45, 32.37], [-5.35, -2.74, 32.39], [-1.44, -0.33, 31.42], [-6.09, -0.08, 31.46], [-1.79, 1.15, 31.29], [-7.19, 0.97, 31.07], [-7.8, -2.16, 31.25], [-4.05, -2.18, 30.23], [-2.37, 1.49, 29.87], [-8.27, 0.28, 30.2], [-8.13, -1.43, 29.48]], "relaxed_positions_A": [[-0.12, -0.07, 6.57], [-2.47, 1.37, 8.64], [-2.41, -1.39, 8.6], [-4.78, -2.76, 8.4], [-7.26, -1.4, 8.36], [-7.24, -4.18, 10.82], [-4.87, -0.01, 10.76], [-4.84, 2.8, 13.1], [-2.42, 1.4, 13.1], [-7.27, -1.4, 13.1], [-4.84, -2.8, 13.1], [0.0, 0.0, 15.41], [-4.84, 0.0, 15.41], [-2.42, 1.4, 17.71], [-4.84, 2.8, 17.71], [-4.84, -2.8, 17.71], [-7.27, -1.4, 17.71], [0.0, 0.0, 20.01], [-4.84, 0.0, 20.01], [-4.84, 2.8, 22.31], [-2.42, 1.4, 22.31], [-7.27, -1.4, 22.31], [-4.84, -2.8, 22.31], [-9.68, -0.01, 24.63], [-4.82, 0.01, 24.6], [-2.41, 1.4, 26.78], [-2.38, -1.37, 26.67], [-7.18, 1.4, 26.98], [-7.21, -1.42, 27.04], [-4.53, 0.19, 29.22], [-4.53, 0.08, 49.75], [-3.44, 3.29, 51.01], [-5.86, -0.68, 50.77], [-3.22, -1.18, 49.75], [-8.09, -1.48, 49.66], [-4.08, 3.14, 49.72], [-6.64, -1.33, 49.56], [-3.7, 1.61, 49.08], [-5.86, -2.57, 49.1], [-1.29, -0.14, 48.53], [-6.08, -0.18, 48.46], [-2.25, 1.24, 47.84], [-7.17, 1.17, 47.75], [-8.55, -1.65, 47.08], [-3.73, -1.67, 47.08], [-3.23, 0.63, 46.35], [-8.08, 0.65, 46.26], [-3.82, -0.71, 45.88], [-8.66, -0.71, 45.88], [-2.87, 3.69, 45.48], [-5.29, -0.51, 45.48], [-3.07, -1.33, 44.7], [-7.91, -1.33, 44.7], [-3.81, 3.09, 44.04], [-6.24, -1.11, 44.04], [-3.17, 1.51, 43.4], [-5.59, -2.68, 43.4], [-1.35, 0.01, 42.59], [-6.2, 0.01, 42.59], [-2.27, 1.18, 42.2], [-7.11, 1.18, 42.2], [-8.62, -1.85, 41.81], [-3.78, -1.85, 41.81], [-3.17, 0.85, 41.0], [-8.01, 0.85, 41.0], [-3.81, -0.72, 40.36], [-8.66, -0.72, 40.36], [-3.07, 3.69, 39.7], [-5.49, -0.5, 39.7], [-2.87, -1.33, 38.92], [-7.71, -1.33, 38.92], [-3.82, 3.07, 38.52], [-6.24, -1.12, 38.52], [-3.22, 1.71, 38.14], [-5.64, -2.48, 38.14], [-1.28, -0.21, 37.3], [-6.13, -0.21, 37.3], [-2.27, 1.18, 36.67], [-7.12, 1.18, 36.67], [-8.54, -1.63, 36.05], [-3.7, -1.63, 36.05], [-3.23, 0.65, 35.21], [-8.07, 0.65, 35.21], [-3.78, -0.74, 34.8], [-8.62, -0.72, 34.82], [-2.79, 3.7, 34.35], [-5.21, -0.54, 34.3], [-2.97, -1.39, 33.66], [-7.83, -1.37, 33.69], [-3.72, 2.95, 32.98], [-6.21, -1.24, 32.9], [-2.84, 1.47, 32.36], [-5.38, -2.77, 32.39], [-1.47, -0.31, 31.4], [-6.09, -0.08, 31.46], [-1.8, 1.18, 31.27], [-7.2, 0.97, 31.06], [-7.8, -2.15, 31.23], [-4.06, -2.16, 30.25], [-2.38, 1.53, 29.86], [-8.27, 0.28, 30.18], [-8.14, -1.43, 29.42]], "largest_force_eV_per_A": 0.042}, "notes_on_the_results": {"warnings": ["BaAgSb's bare levels, and so the dipole, are those of its partly filled plane, and may be far from a real surface's. So may the line-up, where the crystals hardly bond.", "GaPO₄'s bare levels, and so the dipole, are those of its partly filled plane, and may be far from a real surface's. So may the line-up, where the crystals hardly bond.", "Alone, the slab of GaPO₄ has rearranged, moving an atom of Ga by 1.9 Å. Its bare levels are that slab's, and the work is measured against it."]}, "run_times": ["structure search with the learned potential PET-MAD and D3 (102 atoms): 400 s on 16 vCPUs (AMD EPYC).", "r²SCAN+rVV10 potentials and edges of a bulk crystal in our DFT code, 2 runs (6 to 18 atoms): 6 to 11 s each on 16 vCPUs (AMD EPYC).", "HSE06 band edges of a bulk crystal in our DFT code, 2 runs (6 to 18 atoms): 11 to 16 s each on 16 vCPUs (AMD EPYC).", "r²SCAN+rVV10 relaxation of a slab in our DFT code, 3 runs (30 to 102 atoms): 37 to 314 s each on 16 vCPUs (Intel Xeon).", "r²SCAN+rVV10 single point of a slab in our DFT code, 3 runs (30 to 102 atoms): 31 to 347 s each on 16 vCPUs (Intel Xeon)."]}